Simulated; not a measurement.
{"series": "Pairs of Ge on a site of Al with a defect on a site of N in wurtzite AlN, at the charge -2", "what_changes": "the partner", "about": "These values are gathered from the members' own records, and the series may have further members that aren't given here. A pair of members is compared in the methods that have both. The methods disagree on it if two put it in opposite orders, each by more than any stated margin, and it's otherwise too close to tell if one is within that margin. Signs are counted likewise. A percentage is null where the mean size is within the margin. Agreement between methods doesn't show that they're right.", "quantities": [{"quantity": "the relaxation volume with the Fermi level tied to the valence band's edge, in Å³", "methods_and_checks": ["Plane-wave PAW DFT, from supercells' stresses, with each method on its own lattice. Against measurements, and as a share of their mean size, HSE06 missed the volumes of 12 dopants in Si, Ge, GaAs and diamond by 20% on average, the pressure shifts of 16 levels in Si, Ge, GaAs and InP by 19%, and the traceless dipoles of 6 defects in Si and diamond by 26%, with every clear sign right. Most of those levels' shifts are largely the band's own. No other host was checked, and so no oxide or nitride."], "members": [{"member": "C on a site of N", "HSE06": 12.4, "DD-r²SCAN": 12.3, "r²SCAN": 12.4}, {"member": "O on a site of N", "HSE06": 13.3, "DD-r²SCAN": 13.2, "r²SCAN": 13.3}], "agreement": {"margin": 0.7, "all methods": {"on_each_member's_sign": {"agree": 2, "disagree": 0}, "on_each_pair's_order": {"agree": 1, "disagree": 0}}, "DD-r²SCAN against HSE06": {"on_each_member's_sign": {"agree": 2, "disagree": 0}, "on_each_pair's_order": {"agree": 1, "disagree": 0}, "mean_difference": -0.1, "mean_absolute_difference_as_percent_of_the_mean_size": 0.8, "mean_absolute_difference_in_changes_between_members_as_percent_of_their_mean_size": 0.0}, "r²SCAN against HSE06": {"on_each_member's_sign": {"agree": 2, "disagree": 0}, "on_each_pair's_order": {"agree": 1, "disagree": 0}, "mean_difference": 0.0, "mean_absolute_difference_as_percent_of_the_mean_size": 0.0, "mean_absolute_difference_in_changes_between_members_as_percent_of_their_mean_size": 0.0}}}]}